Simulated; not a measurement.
{"material": "amorphous Al₆₄Si₃₆ oxynitride with 9% N", "family": "silicate, aluminate and oxynitride glasses", "design": {"Al": 64, "Mg": 0, "Sr": 0, "La": 0, "Y": 0, "Sc": 0, "Ta": 0, "Ti": 0, "nitrogen": 9}, "nominal_atomic_percent": {"Al": 24.54, "Si": 13.81, "O": 56.1, "N": 5.55}, "method": "One small cell of this glass, which a learned potential quenched from the melt. r²SCAN in the DFT code relaxed the atoms without spin, in a cell whose volume the potential had set, and HSE06 was run on the result. A gap lies between a cell's highest filled and lowest empty levels at Γ, so tail and defect states count. The formation energy is from the elements' crystals and O₂ and N₂ molecules, with no correction. The quench is many orders of magnitude faster than any real melt's, and the glass has no hydrogen or pores, so a deposited film may be denser or lighter. This composition may crystallise, unmix or lose nitrogen when it is really melted.", "check_against_measurements": "None of these values has been checked against measurements.", "atoms_in_the_cell": {"Al": 19, "N": 5, "O": 43, "Si": 11}, "shows_crystalline_order": false, "formation_energy_ev_per_atom": -2.828, "r2scan_gap_ev": 4.053, "hse06_gap_ev": 4.995, "relaxation": {"converged": true, "steps": 6, "energy_change_ev": -0.095, "largest_force_left_ev_per_angstrom": 0.048}, "structure_from_the_learned_potential": {"cubic_cell_side_angstrom": 9.896, "positions_angstrom": {"Al": [[3.673, 4.72, 9.7], [6.683, 6.925, 3.617], [3.81, 5.766, 2.805], [2.565, 8.59, 3.773], [4.385, 3.11, 4.898], [9.044, 3.434, 1.551], [8.603, 5.228, 9.63], [2.059, 3.478, 7.005], [2.334, 0.812, 5.519], [5.089, 8.996, 5.874], [9.451, 7.486, 3.014], [5.934, 6.885, 0.64], [6.214, 1.819, 7.15], [7.291, 9.732, 4.701], [0.811, 5.985, 7.626], [7.283, 9.56, 1.546], [3.035, 5.805, 5.365], [9.252, 2.985, 8.455], [0.36, 2.003, 3.569]], "N": [[5.432, 1.095, 8.645], [7.59, 3.529, 2.726], [2.852, 5.376, 1.321], [5.413, 8.331, 7.588], [8.166, 4.137, 5.511]], "O": [[2.669, 3.967, 8.507], [8.24, 3.465, 9.852], [6.105, 8.336, 4.578], [9.858, 1.862, 1.838], [7.23, 0.688, 3.136], [0.409, 2.824, 6.808], [6.24, 1.571, 1.235], [7.483, 6.369, 0.199], [6.523, 5.682, 7.305], [1.312, 6.443, 9.233], [1.066, 9.89, 6.361], [8.569, 8.935, 5.499], [0.385, 7.356, 6.709], [0.093, 3.788, 3.509], [6.16, 5.586, 4.691], [3.667, 4.56, 4.234], [8.994, 1.642, 4.796], [3.327, 9.029, 2.297], [6.134, 0.612, 5.868], [5.654, 3.378, 6.226], [0.79, 7.165, 1.883], [3.651, 1.404, 0.868], [7.961, 2.24, 7.316], [5.436, 6.489, 2.309], [4.963, 3.574, 0.081], [8.648, 9.87, 0.551], [3.48, 9.366, 5.2], [3.653, 9.066, 9.523], [4.806, 6.213, 9.252], [6.053, 8.728, 0.416], [1.727, 5.096, 6.301], [9.412, 4.836, 8.11], [8.491, 6.067, 3.62], [0.019, 4.919, 0.998], [0.751, 8.3, 4.205], [4.068, 6.267, 6.642], [3.09, 2.39, 5.976], [5.231, 2.346, 3.624], [1.77, 1.121, 3.912], [7.821, 8.169, 2.621], [3.058, 6.905, 3.994], [1.407, 9.827, 0.774], [0.319, 1.769, 9.177]], "Si": [[8.499, 4.431, 3.866], [0.208, 8.649, 5.807], [5.16, 9.31, 8.953], [8.887, 2.686, 6.002], [1.333, 5.998, 0.905], [0.103, 0.81, 0.527], [6.633, 4.759, 5.97], [5.017, 1.99, 0.173], [6.554, 2.188, 2.749], [2.998, 9.797, 0.937], [5.217, 6.64, 7.681]]}}, "structure_relaxed_by_dft": {"cubic_cell_side_angstrom": 9.896, "positions_angstrom": {"Al": [[3.685, 4.692, 9.718], [6.661, 6.896, 3.616], [3.768, 5.748, 2.804], [2.533, 8.575, 3.747], [4.391, 3.108, 4.912], [9.042, 3.448, 1.512], [8.543, 5.211, 9.603], [2.082, 3.468, 7.027], [2.329, 0.821, 5.494], [5.046, 8.961, 5.885], [9.433, 7.491, 2.982], [5.925, 6.876, 0.654], [6.225, 1.795, 7.154], [7.241, 9.681, 4.7], [0.772, 6.004, 7.608], [7.269, 9.579, 1.56], [3.009, 5.799, 5.377], [9.248, 2.977, 8.45], [0.44, 2.081, 3.541]], "N": [[5.441, 1.1, 8.668], [7.627, 3.519, 2.723], [2.831, 5.363, 1.308], [5.404, 8.322, 7.599], [8.181, 4.126, 5.508]], "O": [[2.734, 3.905, 8.518], [8.202, 3.447, 9.826], [6.065, 8.292, 4.6], [0.001, 1.913, 1.827], [7.212, 0.686, 3.17], [0.422, 2.819, 6.832], [6.272, 1.568, 1.252], [7.482, 6.376, 0.243], [6.518, 5.67, 7.315], [1.32, 6.448, 9.203], [1.059, 0.02, 6.339], [8.53, 8.967, 5.542], [0.392, 7.361, 6.637], [0.141, 3.861, 3.504], [6.165, 5.554, 4.693], [3.661, 4.557, 4.258], [9.09, 1.673, 4.754], [3.339, 9.016, 2.297], [6.083, 0.592, 5.866], [5.662, 3.371, 6.248], [0.774, 7.161, 1.858], [3.684, 1.399, 0.889], [7.977, 2.217, 7.275], [5.41, 6.464, 2.316], [5.004, 3.58, 0.137], [8.665, 9.885, 0.612], [3.445, 9.342, 5.195], [3.65, 9.068, 9.528], [4.806, 6.205, 9.251], [6.047, 8.725, 0.433], [1.729, 5.08, 6.333], [9.387, 4.838, 8.106], [8.472, 6.072, 3.603], [9.895, 4.92, 0.939], [0.707, 8.367, 4.165], [4.081, 6.291, 6.613], [3.113, 2.37, 5.999], [5.247, 2.38, 3.631], [1.845, 1.189, 3.881], [7.78, 8.173, 2.645], [3.002, 6.888, 3.994], [1.416, 9.838, 0.807], [0.319, 1.762, 9.174]], "Si": [[8.528, 4.438, 3.863], [0.185, 8.687, 5.786], [5.162, 9.309, 8.958], [8.928, 2.67, 5.98], [1.321, 6.004, 0.869], [0.118, 0.826, 0.541], [6.65, 4.748, 5.977], [5.041, 1.997, 0.201], [6.573, 2.2, 2.769], [3.015, 9.804, 0.944], [5.209, 6.629, 7.687]]}}, "run_times": ["a learned potential's quench at 7 K/ps in LAMMPS, 4 melts to a run, 4 runs (399 atoms): 3,875 to 6,400 s each on 4 vCPUs (AMD EPYC).", "a learned potential's quench of 6 small cells in LAMMPS (81 atoms): 219 s on 4 vCPUs (AMD EPYC).", "r²SCAN relaxation, 6 runs (78 to 81 atoms): 11 to 35 s each on 16 vCPUs (AMD EPYC).", "r²SCAN single point, 6 runs (78 to 81 atoms): 5 to 18 s each on 16 vCPUs (AMD EPYC, Intel Xeon).", "HSE06 single point, 6 runs (78 to 81 atoms): 21 to 51 s each on 16 vCPUs (Intel Xeon)."]}